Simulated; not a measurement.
{"formula": "La3Zn2Sb3O14", "space_group": "R-3m", "property": "effective masses", "method": {"name": "r²SCAN without spin–orbit coupling or phonons, as the bare bands' conductivity masses, averaged over each edge's carriers at 300 K", "program": "The DFT code and BoltzTraP2 26.3.1", "known_error": "In our tests against HSE06 with spin–orbit coupling, r²SCAN's mean masses were 8% off for the electrons of 12 semiconductors and 13% off for the holes of nine, which were mostly too light."}, "notes": ["A carrier's mass is the harmonic mean over directions.", "The distance to the next band is the least at one k-point, among the states within 0.1 eV of the edge.", "The remaining notes are on the crystal's structure and ground state.", "The gap in r²SCAN is typically 20 to 30% too narrow, by our tests."], "values": {"electron_mass_mₑ": 0.39, "electron_masses_by_direction_mₑ": {"in the ab plane": 0.38, "along c": 0.42}, "electron_density_of_states_mass_mₑ": 0.38, "effective_density_of_conduction_states_at_300_K_per_cm3": 6e+18, "conduction_bottom_at": "Γ", "distance_to_the_next_conduction_band_eV": 1.1, "hole_mass_mₑ": 1.7, "hole_masses_by_direction_mₑ": {"in the ab plane": 2.2, "along c": 1.1}, "hole_density_of_states_mass_mₑ": 3.3, "effective_density_of_valence_states_at_300_K_per_cm3": 1.5e+20, "valence_top_at": "Γ", "distance_to_the_next_valence_band_eV": 0.0}, "structure": {"cell": {"a": 7.55, "c": 17.551}, "sites": [["La", "9d", 0.5, 0, 0.5], ["Zn", "3a", 0, 0, 0], ["Zn", "3b", 0, 0, 0.5], ["Sb", "9e", 0.5, 0, 0], ["O", "6c", 0, 0, 0.1073], ["O", "18h", 0.1296, 0.8704, 0.6871], ["O", "18h", 0.1442, 0.8558, 0.4428]], "relaxed_in": "r²SCAN", "starting_structure": "a guess, made by putting other elements into another crystal's structure, and relaxing or resizing it with learned potentials"}, "ground_state": {"method": "r²SCAN", "program": "dft", "energy_above_hull_meV_per_atom": 0, "magnetic_order": "none"}, "notes_on_the_results": {"notes": ["Two bands meet at the valence top."]}, "run_times": {"this_property": ["r²SCAN single point with band energies, 6 runs (22 atoms, 50 k-points): from 9 s (bands at 32 k-points) to 41 s (bands at 320 k-points) on 16 vCPUs (AMD EPYC), summing to 2.4 min.", "BoltzTraP2, band interpolation and Boltzmann transport (22 atoms, 3 bands, 505 irreducible k-points): 14 s on 4 vCPUs (AMD EPYC).", "Together these used 39 vCPU-minutes."]}}